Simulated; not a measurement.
{"property": "local vibrational modes of a defect", "host": "α-Al₂O₃", "formula": "Al2O3", "defect": "Si on a site of Al paired with a vacancy of Al", "symbol": "Si_Al–v_Al", "charge": "+1", "space_group_of_the_host": "R-3c", "series": ["Local modes of Si on a site of Al paired with another defect, in α-Al₂O₃", "Local modes of Si_Al–v_Al in α-Al₂O₃, by charge", "Local modes of Si_Al–v_Al(+1) across hosts"], "method": "Every value is calculated by DFT, and not measured, in the plane-wave PAW program VASP 6.6.1, and is in the meta-GGA r²SCAN unless it's under another method's name. The cell has 80 sites, on the lattice of r²SCAN in our DFT code, with one mean-value k-point, a cutoff of 500 eV and the PAW files Al, O_GW_new and Si. Its charge has a uniform background, and its forces no correction for that. Each run began with a rough one in PBEsol, from neutral atoms, whose mismatch in charge can set off a BRMIX warning there. The form and spin that it starts from were the lowest at this charge in HSE06, in a search of many sites, shapes and spins in our DFT code, on an earlier build, in which this charge is stable for some Fermi levels. That leaves out states whose carrier spreads into the host's bands. Such a search misses a lower form in about 4% of cases. r²SCAN relaxed that start, and moved the light atom (Si#1) by ±0.02 Å along three axes. The other force constants began as the perfect supercell's in r²SCAN, with guessed springs for new bonds. Those that a local mode needs were then calculated, by further moves along it, until at least 95% of it lay along calculated moves. That analysis is by our own code. To compare methods, the screened hybrid HSE06 and the GGAs PBEsol and RPBE were each set to relax the defect in that cell, and to move one light atom there along its stiffest axis. All keep that one lattice. Each method's own would change its values. There is no dispersion term, spin–orbit coupling, temperature or zero-point expansion of the lattice.", "lab_check": "For modes of heavier atoms, r²SCAN passed a check against 45 measured lines in semiconductors, with none in an oxide. It found no mode for one. Its harmonic values of the rest were 2.0% off on average and 9% at worst, and its changes between defects in one host were 8% off, with the right sign in 269 of the 270 that were over 3%. HSE06 was about 2% off, and PBEsol and RPBE 3 to 4% too low. Over both H and heavier atoms, 45 isotope shifts were 4.6% off. Most of the measured lines were read in abstracts, reviews and tables, and no mode in a gap of the host's bands was among them.", "known_error": "In 95 defects in oxides, nitrides and other crystals with wide gaps, a cell of about twice this size changed local modes by 0.5% on average and 2.6% at most, but for one that relaxed otherwise. A 2×2×2 k-mesh changed those of about 120 defects by 0.2% on average and 3% at most. Harder PAW files at 950 eV changed 115 defects' modes by 0.5% on average and 7% at most. Moving every atom changed three defects' by at most 0.2%. A mode near a band's edge can count as local in one cell and not in another, and one can be missed if it's weakly localised, above all in a gap, or if it lies mostly on a displaced neighbour. Under 1,000 cm⁻¹ HSE06's values, which come from its forces, are now and then rough. ", "definitions": "A local mode here lies outside the perfect crystal's phonon bands (over 1% above their top, or in a gap and 2.5% clear of them), and has at least 30% of its kinetic energy on the light atoms and their neighbours. The defect's other atoms may have modes of their own, which are given apart, and only where they were calculated and lie over 2% above the bands. The point group is that of the atoms within about 3 Å of the defect, to 0.05 Å. Modes that it makes degenerate are given as one, at their mean, since the cell's shape and its k-points can split them, and can lower the point group too. Wavenumbers are harmonic unless they're called anharmonic, and are for each element's commonest isotope. Whether a mode shows in infrared absorption or Raman scattering isn't calculated. A light atom's force constants and own wavenumbers are with every other atom held, along its three principal axes, and aren't lines of a spectrum. Its quartiles are those of the wavenumbers among which its kinetic energy along that axis is shared once all atoms move. Inside the host's bands these are rough, since they rest mostly on the perfect crystal's force constants, and are no sharp lines. A small v is a vacancy.", "notes": ["In the search another spin lay within about 0.1 eV, so its spin is undecided."], "structure_in_r²SCAN": {"shape": "One Si lies on a 6-fold site of Al, with 6 O at 1.76 to 1.87 Å. A 6-fold site of Al is empty, 2.43 Å from the Si.", "point_group": "C3", "atoms_Å": {"Si#1": "0.000 0.000 0.000", "O#2": "0.737 -1.268 -0.980", "O#3": "0.730 1.278 -0.980", "O#4": "-1.474 -0.003 -0.980", "O#5": "1.565 -0.100 1.014", "O#6": "-0.698 1.406 1.012", "O#7": "-0.871 -1.307 1.013", "O#8": "-1.044 1.563 -3.295", "O#9": "-0.835 -1.684 -3.298", "O#10": "1.874 0.123 -3.297"}, "largest_force_left_eV/Å": 0.005}, "electrons_in_r²SCAN": {"net_spin_μB": 3, "moments_in_the_atoms'_spheres_μB": {"O#4": 0.05, "O#8": 0.61, "O#9": 0.61, "O#10": 0.61}, "least_gap_within_one_spin_at_the_k_point_eV": 0.43, "energies_of_other_net_spins_above_it_unrelaxed_eV": {"1 μB": 0.01, "5 μB": 7.92}}, "top_of_the_host's_phonon_bands_in_r²SCAN": "877 cm⁻¹, from the force constants of a perfect cell of 190 sites. Those lack the long-range field of the longest longitudinal optical waves, which may lie higher, or in a gap. Without that field a gap among the optical bands can also close, and a mode in it then isn't listed.", "local_modes": "In r²SCAN none was found about Si#1, whose motion is shared among the host's own modes, or only weakly localised.", "light_atoms_in_r²SCAN": [{"atom": "Si#1", "neighbours_Å": {"O#2": 1.764, "O#3": 1.768, "O#4": 1.77, "O#5": 1.867, "O#6": 1.867, "O#7": 1.869}, "principal_axes": [{"axis": "-0.45 0.89 0.10", "force_constant_eV/Å²": 26.1, "own_wavenumber_cm⁻¹": 503, "quartiles_cm⁻¹": [330, 520, 610]}, {"axis": "0.89 0.46 -0.06", "force_constant_eV/Å²": 24.9, "own_wavenumber_cm⁻¹": 492, "quartiles_cm⁻¹": [330, 460, 580]}, {"axis": "0.09 -0.06 0.99", "force_constant_eV/Å²": 21.8, "own_wavenumber_cm⁻¹": 461, "quartiles_cm⁻¹": [300, 420, 520]}]}], "own_wavenumber_of_Si#1_along_its_stiffest_axis": {"by_method_cm⁻¹": {"r²SCAN": 503, "HSE06": 535, "PBEsol": 441, "RPBE": 438}, "methods'_range_as_%_of_their_mean": 20.1}, "bonds_by_method_Å": {"mean from Si#1 to O#2, O#3 and O#4": {"r²SCAN": 1.767, "HSE06": 1.762, "PBEsol": 1.78, "RPBE": 1.781}}, "host_crystal": {"primitive_cell_Å": ["-4.7596 0.0000 0.0000", "2.3798 -4.1219 0.0000", "-2.3798 1.3740 4.3321"], "supercell_matrices": {"80 sites": [[-2, -2, 0], [-2, 0, 0], [0, 0, -2]]}}, "run_times": ["r²SCAN relaxation, force constants and local modes, in VASP, in the small cell (79 atoms): 1,535 s on 16 vCPUs (Intel Xeon).", "HSE06 relaxation and displacements, in VASP, in the small cell (79 atoms): 1,231 s on 32 vCPUs (AMD EPYC).", "PBEsol relaxation and displacements, in VASP, in the small cell (79 atoms): 579 s on 16 vCPUs (AMD EPYC).", "RPBE relaxation and displacements, in VASP, in the small cell (79 atoms): 387 s on 16 vCPUs (AMD EPYC).", "r²SCAN single point at another spin, in VASP, in the small cell, 2 runs (79 atoms): 179 to 277 s each on 16 vCPUs (AMD EPYC)."]}